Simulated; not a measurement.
{"formula": "CrPS3", "space_group": "Pnma", "property": "orbital make-up of the electronic states", "method": {"name": "r²SCAN+rVV10, with Löwdin's projections of the states", "program": "our DFT code", "known_error": "In our tests on 61 crystals, our DFT code and VASP agreed within 0.05 eV on a centre and 1 point on a share nine times in ten, but another choice of orbitals often changes a share by 10 to 60% of itself, and typically moves a centre by 0.1 eV, or by 0.3 for an early metal's d and 0.7 for a metal's p."}, "notes": ["Our DFT code projects the states on free atoms' orbitals, made orthogonal by Löwdin's method, and our own script averages over energy, so counts and shares are approximate.", "A shell's centre is the mean energy of the middle 80% of its filled states, over all its element's atoms, and its marks are the means around their 10% and 90% points. Its count includes its share of the bonds, so a formally empty shell has one too.", "Energies are from the valence-band top, and states are counted down to −17 eV. A shell may have gaps between its marks, so its centre is a mean and needn't be a level. Weight in a distant band can pull a mark far out, and the centre too.", "The shares of the highest filled and the lowest empty state are means over any states that are degenerate with them. Those within 0.3 eV can differ, since a flatter band nearby can outweigh that state.", "The rest of the states lies in shells that aren't named, such as most elements' outer s, or in no orbital, as between the atoms. Most metals' empty p shells aren't projected on, so their neighbours' counts and shares take in part of that weight.", "The remaining notes are on the crystal's structure and ground state.", "Without a U, the gap in r²SCAN+rVV10 of a compound with moments on an open d shell can be several times too narrow.", "r²SCAN+rVV10 can choose the wrong magnetic order, or give one to a crystal that really has none."], "caution": "The crystal's structure or ground state is in some doubt; see the notes after the results.", "values": {"filled_shells": {"Cr 3d": {"electrons_per_atom": 4.8, "centre_eV": -2.14, "lower_mark_eV": -5.6, "upper_mark_eV": -0.5}, "P 3p": {"electrons_per_atom": 2.8, "centre_eV": null, "lower_mark_eV": null, "upper_mark_eV": -1.6}, "S 3p": {"electrons_per_atom": 4.5, "centre_eV": -3.41, "lower_mark_eV": -6.6, "upper_mark_eV": -1.0}}, "shares_within_0.3_eV_of_the_valence_band_top_percent": {"S 3p": 57, "Cr 3d": 34, "P 3p": 5, "the rest": 5}, "shares_within_0.3_eV_of_the_conduction_band_bottom_percent": {"P 3p": 37, "S 3p": 28, "Cr 3d": 4, "the rest": 31}, "shares_of_the_highest_filled_state_percent": {"S 3p": 59, "Cr 3d": 29, "P 3p": 7, "the rest": 5}, "shares_of_the_lowest_empty_state_percent": {"P 3p": 37, "S 3p": 22, "Cr 3d": 9, "the rest": 31}}, "structure": {"cell": {"a": 8.845, "b": 3.36, "c": 13.14}, "sites": [["Cr", "4c", 0.1365, 0.25, 0.0461], ["P", "4c", 0.0752, 0.25, 0.6438], ["S", "4c", 0.0183, 0.25, 0.8876], ["S", "4c", 0.1757, 0.25, 0.4965], ["S", "4c", 0.2831, 0.25, 0.2049]], "relaxed_in": "r²SCAN+rVV10", "starting_structure": "a guess, made by putting other elements into another crystal's structure, and relaxing or resizing it with learned potentials"}, "ground_state": {"method": "r²SCAN+rVV10", "program": "our DFT code", "energy_above_hull_meV_per_atom": 95, "magnetic_order": "antiferromagnetic"}, "notes_on_the_results": {"notes": ["Part of P 3p lies far down, among the s bands, which pull its lower mark down to −13.6 eV, and can pull its centre too, which comes out at −5.43 eV, so neither is given as a value.", "The remaining notes are on the crystal's structure and ground state.", "Against the structure on which the magnetic orders were first compared, the lowest one's relaxation strains the crystal by up to 3.0% and shifts atoms by up to 0.09 Å."]}, "run_times": {"this_property": ["Our DFT code, r²SCAN+rVV10 single point with density of states (20 atoms, 108 k-points, 595-point k-mesh for the density of states, spin-polarised): 2.8 min on 16 vCPUs (AMD EPYC)."]}}